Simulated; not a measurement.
{"formula": "Ba4LuRe2O12", "space_group": "R-3m", "property": "orbital make-up of the electronic states", "method": {"name": "r²SCAN, with Löwdin's projections of the states", "program": "our DFT code", "known_error": "In our tests on 61 crystals, our DFT code and VASP agreed within 0.05 eV on a centre and 1 point on a share nine times in ten, but another choice of orbitals often changes a share by 10 to 60% of itself, and typically moves a centre by 0.1 eV, or by 0.3 for an early metal's d and 0.7 for a metal's p."}, "notes": ["Our DFT code projects the states on free atoms' orbitals, made orthogonal by Löwdin's method, and our own script averages over energy, so counts and shares are approximate.", "A shell's centre is the mean energy of the middle 80% of its filled states, over all its element's atoms, and its marks are the means around their 10% and 90% points. Its count includes its share of the bonds, so a formally empty shell has one too.", "What a shell has below the lowest energy that is counted, as in the 2s bands of N, O and F, is left out, so its count can be short.", "Energies are from the Fermi level, and states are counted down to −12 eV, or −17 for Ba 5p. A shell may have gaps between its marks, so its centre is a mean and needn't be a level. Weight in a distant band can pull a mark far out, and the centre too.", "Densities of states are of both spins, and are converged to about 5%, except beside narrow peaks and in dips. Those at the Fermi level are averaged over about 0.1 eV, so beside a steep edge they take in its tail.", "The rest of the states lies in shells that aren't named, such as most elements' outer s, or in no orbital, as between the atoms. Most metals' empty p shells aren't projected on, so their neighbours' counts and shares take in part of that weight.", "The empty d shell of Ba is projected on for the shares, and not for the counts.", "The d shells of Ba and Lu are wide enough to take in part of the neighbours' states, so their weight in the filled states and at the Fermi level can be too high.", "r²SCAN puts Lu's filled 4f levels too high, so their centre is too shallow.", "These states are calculated without spin–orbit coupling, which would split Ba 5p, Lu 4f and Re 5d.", "The remaining notes are on the crystal's structure and ground state.", "Without a U, r²SCAN can turn an insulating oxide or halide with moments into a metal.", "r²SCAN can give a metal moments that are too large, or that the real one lacks, and can choose the wrong order."], "caution": "The crystal's structure or ground state is in some doubt; see the notes after the results.", "structure": {"cell": {"a": 5.807, "c": 28.079}, "sites": [["Ba", "6c", 0, 0, 0.1336], ["Ba", "6c", 0, 0, 0.2893], ["Lu", "3a", 0, 0, 0], ["Re", "6c", 0, 0, 0.4212], ["O", "18h", 0.1553, 0.8447, 0.622], ["O", "18h", 0.1563, 0.8437, 0.4547]], "relaxed_in": "r²SCAN", "starting_structure": "a guess, made by putting other elements into another crystal's structure, and relaxing or resizing it with learned potentials"}, "values": {"filled_shells": {"Ba 5p": {"electrons_per_atom": 5.9, "centre_eV": -13.13, "lower_mark_eV": -13.6, "upper_mark_eV": -11.9}, "Lu 5d": {"electrons_per_atom": 1.3, "centre_eV": -4.84, "lower_mark_eV": -7.4, "upper_mark_eV": -3.2}, "Lu 4f": {"electrons_per_atom": 14.0, "centre_eV": -3.97, "lower_mark_eV": -4.4, "upper_mark_eV": -3.2}, "Re 5d": {"electrons_per_atom": 3.9, "centre_eV": -7.03, "lower_mark_eV": -7.6, "upper_mark_eV": -4.0}, "O 2p": {"electrons_per_atom": 4.9, "centre_eV": -4.63, "lower_mark_eV": -7.2, "upper_mark_eV": -3.0}}, "states_at_the_fermi_level_per_eV_per_atom": 0.27, "mean_states_per_eV_per_atom_in_ranges_from_the_fermi_level": {"−1.5 to 0 eV": 0.036, "−0.3 to 0 eV": 0.18, "0 to 0.3 eV": 0.52, "0 to 1.5 eV": 0.39}, "shares_at_the_fermi_level_percent": {"Re 5d": 55, "O 2p": 33, "Ba 5d": 7, "Lu 5d": 2, "the rest": 4}, "states_at_the_fermi_level_per_eV_per_atom_of_its_element": {"Ba 5d": 0.085, "Lu 5d": 0.12, "Lu 4f": 0.007, "Re 5d": 1.41, "O 2p": 0.14}}, "ground_state": {"method": "r²SCAN", "program": "our DFT code", "energy_above_hull_meV_per_atom": 0, "magnetic_order": "ferromagnetic"}, "notes_on_the_results": {"notes": ["Within 1.5 eV of the Fermi level the density of states, per eV and atom and averaged over about 0.1 eV, is highest (0.79) at +0.50 eV. It stays above half of that from +0.08 to +0.78 eV. Unaveraged, it is under 0.002, as in a gap or a very light band, from about −2.64 to −0.29 eV.", "The remaining notes are on the crystal's structure and ground state.", "The Re ions lie on a symmetry axis and, by a rough count from the net moment, may have their d level partly filled. Uniform strains that split it led to no clearly lower state, but no run started from a Jahn–Teller distortion that alternates from ion to ion. So r²SCAN could have missed a gap that needs such a distortion, or an order of the orbitals or charges.", "The ground state's Fermi level lies about 0.3 eV above a gap of about 2.4 eV, with 1 electron between them for every 19 atoms.", "Spin–orbit coupling takes the ground state's density of states at the Fermi level from 0.27 to 0.34 per eV per atom."]}, "run_times": {"this_property": ["Our DFT code, r²SCAN single point with density of states, 2 runs (19 atoms, 7×7×7 k-mesh, 13×13×13 k-mesh for the density of states, spin-polarised): 1.7 to 2.6 min each on 16 vCPUs.", "Of these, the runs added for the analysis of the shells (methods run: r²SCAN) used 41 vCPU-minutes.", "Of these, the runs added for the analysis of the Fermi level (methods run: r²SCAN) used 27 vCPU-minutes.", "A calculation may also rest on runs that weren't added for it."]}}